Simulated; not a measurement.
{"formula": "Er2P3N7", "space_group": "P-42_1m", "property": "band gap", "method": {"name": "HSE06, without phonons or spin–orbit coupling", "program": "our DFT code", "known_error": "In our tests on crystals other than halides to which it gave 4 to 6 eV, HSE06 missed 14 measured band gaps by 0.4 eV on average, nearly always too narrow, and 28 edges of absorption by as much, either way."}, "notes": ["Real 4f levels can lie within the gap, and absorb light below it.", "The remaining notes are on the crystal's structure and ground state.", "Er is calculated as trivalent, with its 4f electrons held in the core, so their moment and levels are left out. Its PAW file is pslibrary's, regenerated with an added f projector that was set by agreement with VASP."], "structure": {"cell": {"a": 7.332, "c": 4.96}, "sites": [["Er", "4e", 0.1605, 0.6605, 0.4886], ["P", "2a", 0, 0, 0], ["P", "4e", 0.3577, 0.8577, 0.0334], ["N", "2c", 0, 0.5, 0.8242], ["N", "4e", 0.3583, 0.8583, 0.7168], ["N", "8f", 0.0839, 0.1632, 0.8093]], "relaxed_in": "r²SCAN", "starting_structure": "a guess, made by putting other elements into another crystal's structure, and relaxing or resizing it with learned potentials"}, "values": {"band_gap_eV": 4.6, "gap_type": "indirect", "valence_top_at": "A", "conduction_bottom_at": "Γ", "least_direct_gap_eV": 5.27, "least_direct_gap_at": "Γ"}, "ground_state": {"method": "r²SCAN", "program": "our DFT code", "energy_above_hull_meV_per_atom": 0, "band_gap_eV": 3.81, "magnetic_order_without_4f_moments": "none"}, "run_times": {"this_property": ["Our DFT code, HSE06 single point with band energies (24 atoms, 36 k-points, bands at 5 k-points): 3.4 min on 16 vCPUs (Intel Xeon)."]}}